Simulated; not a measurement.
{"formula": "CaPtAuGe2", "space_group": "P4/nmm", "property": "orbital make-up of the electronic states", "method": {"name": "r²SCAN, with Löwdin's projections of the states", "program": "our DFT code", "known_error": "In our tests on 61 crystals, our DFT code and VASP agreed within 0.05 eV on a centre and 1 point on a share nine times in ten, but another choice of orbitals often changes a share by 10 to 60% of itself, and typically moves a centre by 0.1 eV, or by 0.3 for an early metal's d and 0.7 for a metal's p."}, "notes": ["Our DFT code projects the states on free atoms' orbitals, made orthogonal by Löwdin's method, and our own script averages over energy, so counts and shares are approximate.", "A shell's centre is the mean energy of the middle 80% of its filled states, over all its element's atoms, and its marks are the means around their 10% and 90% points. Its count includes its share of the bonds, so a formally empty shell has one too.", "Energies are from the Fermi level, and states are counted down to −12 eV, or −17 for Ge 4s and Ge 4p. A shell may have gaps between its marks, so its centre is a mean and needn't be a level. Weight in a distant band can pull a mark far out, and the centre too.", "Densities of states are of both spins, and are converged to about 5%, except beside narrow peaks and in dips. Those at the Fermi level are averaged over about 0.1 eV, so beside a steep edge they take in its tail.", "The rest of the states lies in shells that aren't named, such as most elements' outer s, or in no orbital, as between the atoms. Most metals' empty p shells aren't projected on, so their neighbours' counts and shares take in part of that weight.", "The empty d shell of Ca is projected on for the shares, and not for the counts.", "The d shell of Ca is wide enough to take in part of the neighbours' states, so its weight at the Fermi level can be too high.", "These states are calculated without spin–orbit coupling, which would split Au 5d and Pt 5d."], "structure": {"origin_choice": 2, "cell": {"a": 4.386, "c": 10.186}, "sites": [["Ca", "2c", 0.25, 0.25, 0.2519], ["Pt", "2c", 0.25, 0.25, 0.6177], ["Au", "2a", 0.75, 0.25, 0], ["Ge", "2b", 0.75, 0.25, 0.5], ["Ge", "2c", 0.25, 0.25, 0.8566]], "relaxed_in": "r²SCAN", "starting_structure": "a guess, made by putting other elements into another crystal's structure, and relaxing or resizing it with learned potentials"}, "values": {"filled_shells": {"Pt 5d": {"electrons_per_atom": 9.0, "centre_eV": -4.16, "lower_mark_eV": -6.1, "upper_mark_eV": -2.2}, "Au 5d": {"electrons_per_atom": 9.6, "centre_eV": -5.04, "lower_mark_eV": -6.3, "upper_mark_eV": -3.3}, "Ge 4s": {"electrons_per_atom": 1.6, "centre_eV": -9.0, "lower_mark_eV": -11.1, "upper_mark_eV": -2.4}, "Ge 4p": {"electrons_per_atom": 3.1, "centre_eV": -3.61, "lower_mark_eV": -6.8, "upper_mark_eV": -0.5}}, "states_at_the_fermi_level_per_eV_per_atom": 0.39, "mean_states_per_eV_per_atom_in_ranges_from_the_fermi_level": {"−1.5 to 0 eV": 0.43, "−0.3 to 0 eV": 0.39, "0 to 0.3 eV": 0.39, "0 to 1.5 eV": 0.3}, "shares_at_the_fermi_level_percent": {"Ge 4p": 48, "Ca 3d": 17, "Pt 5d": 12, "Au 5d": 7, "Ge 4s": 5, "the rest": 10}, "states_at_the_fermi_level_per_eV_per_atom_of_its_element": {"Ca 3d": 0.33, "Pt 5d": 0.23, "Au 5d": 0.14, "Ge 4s": 0.053, "Ge 4p": 0.46}}, "ground_state": {"method": "r²SCAN", "program": "our DFT code", "energy_above_hull_meV_per_atom": 4, "magnetic_order": "none"}, "notes_on_the_results": {"notes": ["Within 1.5 eV of the Fermi level the density of states, per eV and atom and averaged over about 0.1 eV, is highest (0.49) at −0.65 eV. It stays above half of that from −2.53 to +0.93 eV, which reaches beyond those 1.5 eV. Within 1.5 eV of the Fermi level it is lowest (0.20) at +1.45 eV."]}, "run_times": {"this_property": ["Our DFT code, r²SCAN single point with density of states, 2 runs (10 atoms, 256 k-points, 1,575-point k-mesh for the density of states): 11 to 19 s each on 16 vCPUs (AMD EPYC).", "Of these, the runs added for the analysis of the shells (methods run: r²SCAN) used 2.9 vCPU-minutes.", "Of these, the runs added for the analysis of the Fermi level (methods run: r²SCAN) used 5.1 vCPU-minutes.", "A calculation may also rest on runs that weren't added for it."]}}